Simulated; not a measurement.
{"title": "Native point defects in Al4Ca", "crystal": {"formula": "Al4Ca", "structure": "space group I4/mmm", "space group": "I4/mmm (139)", "r²SCAN conventional cell's edges in Å, and its angles": [4.333, 4.333, 11.192, 90.0, 90.0, 90.0]}, "method": "Plane-wave PAW DFT in our DFT code, in a periodic cell of 125 sites, at the perfect crystal's lattice at 0 K, with no spin–orbit coupling or zero-point energy. The learned potential PET-MAD proposed the starting structures, and gives none of the values. Structures and vibrations are r²SCAN's, without spin, with 0.25 eV of Gaussian smearing and k-points about 0.21 Å⁻¹ apart. Energies are single points on an interpolated mesh that is three times as fine, extrapolated from 0.15 eV of smearing to none, each with a search for lower electronic and magnetic states at 0.29 Å⁻¹. PBEsol and RPBE take those structures, scaled to their own volumes of the crystal. The smooth cutoff's middle is 360 eV in r²SCAN and 360 eV in the others. Each energy is corrected to zero pressure, by r²SCAN's stress and bulk modulus. The vibrations of 2 higher forms were run separately, in 4 minutes on an H100, and aren't among its listed runs.", "lab_check": "This method missed its lab check. The main method differed from the measured values of 12 energies of vacancies' formation and migration by 12% on average; 5 elements' activation energies of self-diffusion by 3% on average; 5 elements' diffusion coefficients at high temperatures by a factor of 6.9 on average (all too low); 7 tracers' activation energies in compounds by 27% on average (5 too high); and 4 tracers' diffusion coefficients in compounds by a factor of 110 on average (all too low). Those are in Al, Co, Cu, Mo, MoSi2, Ni2Si, Ni3Al, NiAl, TiAl and W, and we found no firm value for Ru, Rh or Ir. Only the compounds' tracers were outside our limits. Compounds were taken as exactly stoichiometric, though a slight excess of one element can move their energies by more than these misses.", "our_tests": "In r²SCAN, in five or six crystals of high symmetry, cells of over twice the size moved 24 single defects' formation energies by 2% on average (0.13 eV at most), and 10 vacancies' barriers by 2% (0.08 eV). One of those cells' 9 searches for an interstitial missed its lowest form, by 0.2 eV. Denser k-points moved such energies by under 1% on average, and prefactors by up to threefold. A second search, on another potential, repeated 20 of 20 defects' barriers, and VASP's single points differed on 13 by under 1% on average (0.04 eV at most). A search can still miss a lower form or route. ", "about": "Defects are dilute and in equilibrium, which a real film may be far from at 400 °C or less. All methods take their entropies from r²SCAN's classical harmonic vibrations, with any under 1.0 THz raised to that, and with an even thermal expansion to first order. Electrons' and spins' entropies are left out. A compound's formation energies are effective ones: the slope of the Arrhenius plot of a defect's number at 300 °C, at a fixed composition, which is about zero for the defect that holds an excess. An excess of either element is held in solution, though a real crystal may shed it as another phase. Lengths are in Å, volumes in Å³, charges in e and moments in μB. Bader charges are rough, and are left out where the program found their basins unstable.", "search": "Each unlike site's vacancy or antisite was shaken, and an extra atom was tried in the holes and as dumbbells. DFT relaxed the lowest few of each. A compound's vacancy may fall lower by taking in an atom of the other element, which isn't sought here.", "supercell": [[0.0, 0.0, -11.1918], [10.8328, -10.8328, -5.5959], [-10.8328, -10.8328, 5.5959]], "perfect crystal, in r²SCAN": {"Al": {}, "Ca": {}}, "sets of far-apart defects that keep the composition, eV": {"the vacancies of one formula unit": {"r²SCAN": 3.33, "PBEsol": 2.61, "RPBE": 2.87}, "one antisite of each kind": {"r²SCAN": 3.86, "PBEsol": 3.4, "RPBE": 3.29}, "Al's vacancy and interstitial": {"r²SCAN": 2.74, "PBEsol": 2.14, "RPBE": 2.32}, "Ca's vacancy and interstitial": {"r²SCAN": 4.53, "PBEsol": 4.26, "RPBE": 4.14}}, "defects": [{"defect": "Al vacancy", "stoichiometric": {"effective formation energy, eV": {"r²SCAN": 0.67, "PBEsol": 0.58, "RPBE": 0.6}, "log10 of its share of the sites at 400 °C": {"r²SCAN": -6.0, "PBEsol": -4.9, "RPBE": -5.1}}, "0.2 at.% more Al": {"effective formation energy, eV": {"r²SCAN": 0.86, "PBEsol": 0.68, "RPBE": 0.73}, "log10 of its share of the sites at 400 °C": {"r²SCAN": -6.8, "PBEsol": -5.3, "RPBE": -5.7}}, "0.2 at.% more Ca": {"effective formation energy, eV": {"r²SCAN": 0.1, "PBEsol": 0.07, "RPBE": 0.04}, "log10 of its share of the sites at 400 °C": {"r²SCAN": -2.7, "PBEsol": -3.0, "RPBE": -2.5}}, "r²SCAN relaxation volume": -17.1, "in r²SCAN": {"parts": [{"part": "Al vacancy", "site's multiplicity and symmetry": "4, 4mm", "neighbours": {"Al": "1 at 2.24, 4 at 2.42"}, "neighbours in the perfect cell": {"Al": "1 at 2.55, 4 at 2.65"}}]}, "structure": {"elements, in order": "Al99Ca25", "positions": [[-2.1662, -13.1846, -2.673], [-2.1665, -15.1657, -10.228], [-0.1884, -15.1653, -2.6714], [-0.1033, -15.166, -8.4475], [-0.0198, -17.3126, -6.8602], [-0.0473, -17.2852, -4.2986], [2.1504, -17.3264, -8.3872], [2.1515, -12.9998, -2.806], [2.0845, -15.1658, -1.2795], [2.139, -15.1657, -9.9161], [4.297, -15.1659, -2.7871], [4.3318, -10.8337, -8.3918], [4.3279, -13.0026, -6.867], [4.3253, -13.0011, -4.324], [6.4924, -12.997, -8.3995], [-6.5009, -8.6653, -2.7962], [-6.4989, -10.8336, -1.2714], [-6.4986, -10.8338, 1.2722], [-4.3328, -10.8475, -2.8068], [-4.3276, -10.849, -8.3872], [-4.3134, -13.0196, -6.8611], [-4.2859, -13.0466, -4.2994], [-2.1664, -13.1028, -8.448], [-2.1667, -8.7011, -2.7874], [-2.1672, -10.9132, -1.2795], [-2.1667, -10.8601, -9.9159], [-0.0009, -10.848, -2.8059], [-0.0058, -10.8488, -8.3871], [-0.0198, -13.0192, -6.8607], [-0.0466, -13.0465, -4.2993], [2.1505, -13.0051, -8.3871], [2.1682, -8.6652, -2.7958], [2.1656, -10.8335, -1.2709], [2.1653, -10.834, -9.9191], [4.3337, -10.8315, -2.796], [4.3487, -6.4994, -8.4025], [4.3343, -8.6654, -6.8669], [4.3345, -8.6651, -4.3234], [6.5006, -8.6513, -8.402], [6.5055, -8.6502, -13.983], [6.5026, -10.8275, -12.4629], [6.5012, -10.8249, -9.9199], [8.6663, -10.819, -13.9979], [-2.1669, -17.1468, -2.672], [8.6663, -8.5857, -6.8748], [8.6664, -8.6388, -15.5114], [-0.0007, -19.4842, -2.8059], [2.1515, -17.332, -2.8058], [-8.6671, -8.6656, 4.3251], [-8.6673, -8.6647, -4.3234], [-6.4991, -8.6675, 2.7998], [4.3193, -15.166, -8.4025], [-6.5051, -6.4966, -1.2711], [-6.5077, -6.4979, 1.2719], [-4.3405, -6.5019, -2.8034], [-4.3359, -6.5069, -8.3992], [-4.3303, -8.6716, -6.8672], [-4.3315, -8.6736, -4.3243], [-2.1666, -8.6801, -8.402], [-2.1664, -4.3331, -2.7991], [-2.1668, -6.5161, -1.28], [-2.1666, -6.5037, -9.9241], [0.0069, -6.5019, -2.8033], [0.0025, -6.507, -8.3991], [-0.0031, -8.6716, -6.8667], [-0.0013, -8.6742, -4.3237], [2.1658, -8.6677, -8.3915], [2.1805, -4.3332, -2.8066], [2.1714, -6.4964, -1.271], [2.1744, -6.4984, -9.9197], [4.3487, -6.494, -2.7912], [-6.4848, -12.9999, -2.8066], [4.4147, -4.3333, -6.876], [4.3605, -4.3335, -4.3207], [-4.1458, -15.1664, -2.673], [-4.2297, -15.1661, -8.4483], [6.5194, -6.4797, -12.457], [6.5473, -6.4531, -9.8956], [-2.1663, -17.2289, -8.4477], [6.4971, -12.9921, -13.9952], [-4.3502, -4.3331, -6.8762], [-4.3369, -4.3331, -4.3287], [-2.1667, -4.3331, -8.3948], [8.6662, -10.7975, -8.3832], [-2.1666, -2.1498, -1.2802], [-2.1667, -2.1626, -9.9244], [0.0071, -2.1641, -2.8035], [0.0024, -2.1591, -8.3994], [0.0169, -4.333, -6.8764], [0.004, -4.3331, -4.3288], [2.2023, -4.3331, -8.3834], [-8.6648, -10.8335, 2.7998], [2.172, -2.1697, -1.2714], [2.1742, -2.1681, -9.9202], [-6.4836, -13.0053, 2.804], [-0.0055, -19.4828, -8.3869], [-0.0028, 0.0054, -6.867], [-0.0016, 0.0078, -4.324], [-8.667, -10.8313, -2.7963], [-2.1665, -15.1658, -5.6186], [0.0001, -17.3331, 0.0095], [2.1406, -15.1659, -5.5833], [4.3198, -13.0048, -11.1947], [-6.4906, -10.8419, -5.6063], [-4.3336, -12.9992, 0.0094], [-2.1665, -10.8586, -5.5831], [-0.0006, -12.9982, 0.0096], [2.1579, -10.8419, -5.6062], [4.3422, -8.6571, -11.2021], [6.5051, -10.8195, -5.5988], [8.6664, -8.6405, -11.179], [-8.6753, -8.6569, -0.0102], [-6.5133, -6.4939, -5.5989], [-4.3277, -8.6793, -0.003], [-2.1664, -6.4986, -5.6003], [-0.0058, -8.6797, -0.003], [2.1799, -6.4943, -5.5989], [4.3589, -4.3335, -11.1795], [6.5001, -6.5001, -5.5856], [-4.3323, -4.3332, -0.0042], [-2.1665, -2.1675, -5.6004], [-0.0011, -4.333, -0.0042], [2.1801, -2.1722, -5.5992], [-0.0055, 0.0133, -0.0031]]}}, {"defect": "Al vacancy", "stoichiometric": {"effective formation energy, eV": {"r²SCAN": 0.72, "PBEsol": 0.5, "RPBE": 0.61}, "log10 of its share of the sites at 400 °C": {"r²SCAN": -6.0, "PBEsol": -4.0, "RPBE": -4.9}}, "0.2 at.% more Al": {"effective formation energy, eV": {"r²SCAN": 0.92, "PBEsol": 0.6, "RPBE": 0.74}, "log10 of its share of the sites at 400 °C": {"r²SCAN": -6.8, "PBEsol": -4.4, "RPBE": -5.4}}, "0.2 at.% more Ca": {"effective formation energy, eV": {"r²SCAN": 0.15, "PBEsol": -0.01, "RPBE": 0.06}, "log10 of its share of the sites at 400 °C": {"r²SCAN": -2.8, "PBEsol": -2.0, "RPBE": -2.3}}, "r²SCAN relaxation volume": -22.1, "in r²SCAN": {"parts": [{"part": "Al vacancy", "site's multiplicity and symmetry": "4, -4m2", "neighbours": {"Al": "4 at 2.07, 4 at 3.11"}, "neighbours in the perfect cell": {"Al": "4 at 2.65, 4 at 3.06"}}], "other atoms far off any site, with that distance": [["Al", 0.6], ["Al", 0.6], ["Al", 0.6], ["Al", 0.6]]}}, {"defect": "Ca vacancy", "stoichiometric": {"effective formation energy, eV": {"r²SCAN": 0.65, "PBEsol": 0.62, "RPBE": 0.46}, "log10 of its share of the sites at 400 °C": {"r²SCAN": -6.4, "PBEsol": -7.7, "RPBE": -6.3}}, "0.2 at.% more Al": {"effective formation energy, eV": {"r²SCAN": -0.13, "PBEsol": 0.21, "RPBE": -0.05}, "log10 of its share of the sites at 400 °C": {"r²SCAN": -3.2, "PBEsol": -6.1, "RPBE": -4.2}}, "0.2 at.% more Ca": {"effective formation energy, eV": {"r²SCAN": 2.93, "PBEsol": 2.64, "RPBE": 2.69}, "log10 of its share of the sites at 400 °C": {"r²SCAN": -19.5, "PBEsol": -15.4, "RPBE": -16.7}}, "r²SCAN relaxation volume": -2.7, "in r²SCAN": {"parts": [{"part": "Ca vacancy", "neighbours": {"Al": "8 at 3.27, 8 at 3.55"}, "neighbours in the perfect cell": {"Al": "8 at 3.32, 8 at 3.54"}}]}, "structure": {"elements, in order": "Al100Ca24", "positions": [[-2.1667, -13.0056, -2.7834], [-2.167, -15.166, -1.2572], [-2.1664, -15.1657, -9.9347], [-0.0064, -15.166, -2.7832], [-0.0063, -15.1656, -8.4083], [-0.0359, -17.2958, -6.8632], [-0.037, -17.2956, -4.3291], [2.1466, -17.341, -8.3889], [2.1458, -12.9909, -2.8029], [2.1665, -15.166, -1.2708], [2.1664, -15.166, -9.9211], [4.3294, -15.1659, -2.7991], [4.3331, -10.8326, -8.3938], [4.3232, -12.9991, -6.8677], [4.323, -12.9993, -4.3239], [6.4956, -12.9949, -8.3938], [-6.4997, -8.6663, -2.7981], [-6.5056, -10.8266, -1.2676], [-6.5062, -10.8261, 1.2674], [-4.3414, -10.8534, -2.8033], [-4.3415, -10.8531, -8.389], [-4.2962, -13.0359, -6.8633], [-4.2966, -13.0362, -4.3293], [-2.1662, -13.0053, -8.4086], [-2.167, -8.6702, -2.7991], [-2.1665, -10.833, -1.2707], [-2.1664, -10.8325, -9.9211], [0.0086, -10.8534, -2.8029], [0.0084, -10.853, -8.3886], [-0.0364, -13.0357, -6.8629], [-0.0368, -13.0361, -4.3288], [2.1462, -12.991, -8.3888], [2.1662, -8.6662, -2.7978], [2.173, -10.8266, -1.2674], [2.1728, -10.8265, -9.9241], [4.3333, -10.8329, -2.7978], [4.3536, -6.5079, -8.399], [4.327, -8.6721, -6.8634], [4.3262, -8.6728, -4.3283], [6.4912, -8.6455, -8.399], [6.491, -8.6457, -13.9849], [6.5, -10.8228, -12.4638], [6.4994, -10.8227, -9.92], [8.6667, -10.8293, -13.9884], [-2.1668, -17.3261, -2.7838], [8.6661, -8.6657, -6.8666], [8.666, -8.6667, -15.5169], [0.0085, -19.4781, -2.8029], [2.1456, -17.341, -2.8031], [-8.6597, -8.6726, 4.3283], [-8.66, -8.6728, -4.3284], [-6.4995, -8.6659, 2.7979], [4.3293, -15.1657, -8.3928], [-6.5093, -6.4996, -1.272], [-6.5097, -6.4995, 1.2719], [-4.337, -6.5041, -2.798], [-4.3375, -6.5038, -8.3938], [-4.3328, -8.6763, -6.868], [-4.3334, -8.6762, -4.3242], [-2.1662, -8.6698, -8.3927], [-2.167, -4.333, -2.798], [-2.1662, -6.5003, -1.2723], [-2.1667, -6.5003, -9.9192], [0.0043, -6.5037, -2.7978], [0.0043, -6.5039, -8.3937], [0.0002, -8.676, -6.8675], [-0.0005, -8.6762, -4.3237], [2.1666, -8.6663, -8.3937], [2.1697, -4.3331, -2.7966], [2.1768, -6.4997, -1.2719], [2.1765, -6.4998, -9.9198], [4.3539, -6.5083, -2.793], [-6.4791, -12.9911, -2.803], [4.3337, -4.3332, -6.8664], [4.3322, -4.333, -4.3249], [-4.327, -15.166, -2.7839], [-4.327, -15.1659, -8.4089], [6.537, -6.4631, -12.4595], [6.5361, -6.4631, -9.9254], [-2.166, -17.3263, -8.4088], [6.4953, -12.9954, -13.9896], [-4.3335, -4.3331, -6.8682], [-4.3341, -4.3332, -4.3234], [-2.1662, -4.3332, -8.3938], [8.6658, -10.8288, -8.3948], [-2.1663, -2.1658, -1.2724], [-2.1668, -2.166, -9.9192], [0.0044, -2.1623, -2.7977], [0.0042, -2.1622, -8.3937], [0.001, -4.3329, -6.8683], [0.0002, -4.333, -4.3234], [2.1708, -4.3332, -8.3947], [-8.6662, -10.8329, 2.7981], [2.1767, -2.1665, -1.2717], [2.1765, -2.1668, -9.9197], [-6.4791, -12.9906, 2.803], [0.0084, -19.4786, -8.3889], [0.0004, 0.0101, -6.8675], [-0.0002, 0.0102, -4.3236], [-8.6661, -10.8329, -2.7979], [0.0017, -17.3343, 0.0], [2.1522, -15.1658, -5.5961], [4.3302, -12.9959, -11.1917], [-6.4784, -10.8541, -5.5961], [-4.3348, -12.9975, -0.0006], [-2.1666, -10.8472, -5.5959], [0.0016, -12.9977, 0.0003], [2.1452, -10.8539, -5.5957], [4.3542, -8.6451, -11.1921], [6.4961, -10.8299, -5.5955], [8.6664, -8.6518, -11.1916], [-8.6873, -8.6449, 0.0], [-6.5025, -6.5032, -5.5959], [-4.3365, -8.6691, 0.0002], [-2.1666, -6.505, -5.5958], [0.0035, -8.6692, 0.0], [2.1693, -6.5031, -5.5954], [4.3476, -4.333, -11.1918], [6.4978, -6.5013, -5.5968], [-4.3384, -4.3331, 0.0], [-2.1666, -2.1611, -5.5958], [0.0055, -4.3331, 0.0002], [2.1696, -2.163, -5.5955], [0.0035, 0.0028, 0.0002]]}}, {"defect": "Al on Ca's site", "stoichiometric": {"effective formation energy, eV": {"r²SCAN": 1.06, "PBEsol": 0.51, "RPBE": 0.64}, "log10 of its share of the sites at 400 °C": {"r²SCAN": -6.9, "PBEsol": -4.6, "RPBE": -5.4}}, "0.2 at.% more Al": {"effective formation energy, eV": {"r²SCAN": 0.09, "PBEsol": 0.0, "RPBE": 0.0}, "log10 of its share of the sites at 400 °C": {"r²SCAN": -2.8, "PBEsol": -2.7, "RPBE": -2.7}}, "0.2 at.% more Ca": {"effective formation energy, eV": {"r²SCAN": 3.91, "PBEsol": 3.04, "RPBE": 3.42}, "log10 of its share of the sites at 400 °C": {"r²SCAN": -23.2, "PBEsol": -14.3, "RPBE": -18.4}}, "r²SCAN relaxation volume": -2.9, "in r²SCAN": {"parts": [{"part": "Al on Ca's site", "neighbours": {"Al": "8 at 3.04, 4 at 3.56, 1 at 3.60"}}], "other atoms far off any site, with that distance": [["Al", 0.71]]}, "structure": {"elements, in order": "Al101Ca24", "positions": [[-2.1658, -12.9843, -2.7712], [-2.1676, -15.1658, -1.286], [-2.1665, -15.166, -9.9563], [0.0143, -15.1659, -2.771], [-0.0079, -15.1659, -8.4353], [-0.0716, -17.261, -6.8571], [-0.0491, -17.2824, -4.3333], [2.1316, -17.3347, -8.3784], [2.1388, -12.9937, -2.8074], [2.1914, -15.1658, -1.2684], [2.1752, -15.1659, -9.9229], [4.3415, -15.166, -2.8022], [4.3316, -10.8331, -8.3911], [4.3182, -13.0003, -6.8675], [4.3209, -12.9969, -4.3231], [6.4955, -12.995, -8.3915], [-6.5011, -8.6658, -2.7953], [-6.5045, -10.8283, -1.2671], [-6.5001, -10.8317, 1.2728], [-4.3391, -10.8609, -2.8075], [-4.3351, -10.8669, -8.3786], [-4.2628, -13.0698, -6.8573], [-4.2822, -13.0494, -4.3334], [-2.1671, -13.0074, -8.435], [-2.1661, -8.6573, -2.8024], [-2.167, -10.8073, -1.2685], [-2.1661, -10.8246, -9.923], [0.0051, -10.8611, -2.8075], [0.0027, -10.8675, -8.3784], [-0.0716, -13.0706, -6.8573], [-0.0494, -13.0495, -4.3334], [2.1316, -12.997, -8.3784], [2.1687, -8.666, -2.7953], [2.1703, -10.8284, -1.267], [2.1679, -10.8319, -9.9189], [4.3328, -10.8311, -2.7952], [4.3617, -6.5052, -8.4032], [4.3281, -8.6706, -6.8629], [4.3326, -8.6673, -4.323], [6.4936, -8.6383, -8.4031], [6.4977, -8.6318, -13.9744], [6.5001, -10.8184, -12.4635], [6.4975, -10.8202, -9.919], [8.6658, -10.8327, -13.9868], [-2.1658, -17.3474, -2.7711], [8.6657, -8.6917, -6.8644], [8.6667, -8.6745, -15.5188], [0.0051, -19.4708, -2.8073], [2.139, -17.3379, -2.8073], [-8.6625, -8.6704, 4.3289], [-8.6648, -8.667, -4.323], [-6.4999, -8.668, 2.8007], [4.3334, -15.1658, -8.3909], [-6.5144, -6.4986, -1.2717], [-6.5117, -6.5022, 1.2728], [-4.3372, -6.5039, -2.7957], [-4.3368, -6.5033, -8.3916], [-4.3327, -8.6803, -6.8675], [-4.3352, -8.6789, -4.3231], [-2.1671, -8.6664, -8.3909], [-2.1662, -4.3331, -2.7945], [-2.1668, -6.4963, -1.2685], [-2.1658, -6.499, -9.9168], [0.0036, -6.504, -2.7957], [0.0048, -6.5034, -8.3915], [-0.0016, -8.6807, -6.8676], [0.003, -8.6791, -4.3232], [2.1658, -8.6682, -8.3911], [2.1671, -4.3331, -2.7951], [2.1806, -6.4986, -1.2717], [2.1799, -6.5023, -9.919], [4.3673, -6.502, -2.7826], [-6.4709, -12.9936, -2.8074], [4.3071, -4.333, -6.8645], [4.3255, -4.3331, -4.3272], [-4.3489, -15.166, -2.7713], [-4.3249, -15.1658, -8.4347], [6.5702, -6.4289, -12.453], [6.5504, -6.4499, -9.9291], [-2.167, -17.3245, -8.435], [6.4959, -12.9954, -13.9875], [-4.3303, -4.3329, -6.8643], [-4.3319, -4.333, -4.3208], [-2.167, -4.3332, -8.3904], [8.6666, -10.8417, -8.3983], [-2.1669, -2.1699, -1.2684], [-2.1658, -2.1673, -9.9168], [0.0035, -2.1622, -2.7957], [0.0049, -2.1626, -8.3915], [-0.0038, -4.333, -6.8643], [-0.0002, -4.3331, -4.3209], [2.1572, -4.3332, -8.3984], [-8.6639, -10.8329, 2.8007], [2.1806, -2.1675, -1.2717], [2.18, -2.164, -9.919], [-6.4656, -12.997, 2.8132], [0.0027, -19.4641, -8.3783], [-0.0015, 0.0147, -6.8676], [0.0031, 0.0129, -4.3231], [-8.6668, -10.8308, -2.7953], [-2.1665, -15.1667, -4.8829], [0.0007, -17.3331, -0.0152], [2.1654, -15.1659, -5.5986], [4.3395, -12.9913, -11.1883], [-6.4669, -10.8654, -5.5991], [-4.334, -12.9984, -0.0152], [-2.1667, -10.834, -5.5989], [0.0006, -12.9987, -0.0153], [2.1338, -10.8656, -5.5988], [4.3659, -8.6335, -11.195], [6.4916, -10.8394, -5.5924], [8.6662, -8.6649, -11.1947], [-8.6988, -8.6334, -0.0029], [-6.4932, -6.5075, -5.5924], [-4.341, -8.6597, 0.0033], [-2.1665, -6.5063, -5.5929], [0.0081, -8.6598, 0.0035], [2.16, -6.5077, -5.5925], [4.3346, -4.3331, -11.195], [6.4987, -6.5007, -5.6111], [-4.3396, -4.3331, 0.003], [-2.1665, -2.1597, -5.5929], [0.007, -4.3331, 0.0029], [2.16, -2.1584, -5.5925], [0.0082, -0.0065, 0.0035]]}}, {"defect": "Ca on Al's site", "stoichiometric": {"effective formation energy, eV": {"r²SCAN": 2.8, "PBEsol": 2.89, "RPBE": 2.66}, "log10 of its share of the sites at 400 °C": {"r²SCAN": -19.2, "PBEsol": -18.0, "RPBE": -16.4}}, "0.2 at.% more Al": {"effective formation energy, eV": {"r²SCAN": 3.77, "PBEsol": 3.4, "RPBE": 3.29}, "log10 of its share of the sites at 400 °C": {"r²SCAN": -23.3, "PBEsol": -20.0, "RPBE": -19.2}}, "0.2 at.% more Ca": {"effective formation energy, eV": {"r²SCAN": -0.04, "PBEsol": 0.36, "RPBE": -0.13}, "log10 of its share of the sites at 400 °C": {"r²SCAN": -2.9, "PBEsol": -8.4, "RPBE": -3.4}}, "r²SCAN relaxation volume": 22.6, "in r²SCAN": {"parts": [{"part": "Ca on Al's site", "site's multiplicity and symmetry": "4, -4m2", "neighbours": {"Al": "4 at 2.85, 4 at 3.09"}}]}, "structure": {"elements, in order": "Al99Ca26", "positions": [[-2.1679, -15.3538, -1.205], [-2.1664, -15.2073, -9.8822], [0.0186, -15.183, -2.7973], [0.0225, -15.1872, -8.3936], [0.0193, -17.3526, -6.8692], [0.0112, -17.3436, -4.3344], [2.1824, -17.3482, -8.3942], [2.2426, -13.0002, -2.7625], [2.179, -15.1788, -1.2612], [2.1872, -15.1846, -9.9185], [4.3395, -15.1518, -2.7978], [4.3488, -10.8276, -8.3938], [4.3499, -12.9995, -6.8776], [4.375, -12.9986, -4.3334], [6.5149, -12.9992, -8.3981], [-6.4913, -8.6743, -2.798], [-6.5125, -10.8212, -1.2614], [-6.5203, -10.8125, 1.2731], [-4.3512, -10.8148, -2.7966], [-4.3561, -10.8111, -8.3933], [-4.374, -12.9996, -6.9044], [-4.529, -12.9985, -4.3916], [-2.1671, -12.9992, -8.3943], [-2.1658, -8.5959, -2.8308], [-2.1662, -10.6454, -1.2023], [-2.1663, -10.7902, -9.8802], [0.0181, -10.8143, -2.7966], [0.023, -10.8109, -8.3924], [0.0397, -12.9995, -6.9034], [0.196, -12.9984, -4.3902], [2.2055, -12.9989, -8.4305], [2.1598, -8.675, -2.7974], [2.179, -10.8222, -1.2607], [2.1872, -10.8131, -9.9179], [4.3389, -10.8455, -2.7978], [4.3401, -6.492, -8.3944], [4.3452, -8.657, -6.8673], [4.3251, -8.6767, -4.3243], [6.5131, -8.6721, -8.3943], [6.4954, -8.6814, -13.9902], [6.5008, -10.8389, -12.4615], [6.5056, -10.8339, -9.9227], [8.666, -10.8488, -13.9866], [-2.167, -17.404, -2.8319], [8.6666, -8.7065, -6.8594], [8.6671, -8.6833, -15.5068], [-0.0128, -19.5043, -2.7986], [2.1589, -17.3256, -2.7981], [-8.6777, -8.6582, 4.3243], [-8.6569, -8.6774, -4.3243], [-6.516, -8.6495, 2.7981], [4.3489, -15.171, -8.3944], [-6.489, -6.5086, -1.2717], [-6.5084, -6.4877, 1.2716], [-4.3204, -6.4937, -2.7983], [-4.3382, -6.4851, -8.3935], [-4.3531, -8.6461, -6.8683], [-4.3435, -8.6541, -4.3337], [-2.1663, -8.625, -8.3548], [-2.1659, -4.3134, -2.8012], [-2.1674, -6.4599, -1.2628], [-2.1668, -6.4826, -9.9102], [-0.0136, -6.493, -2.7977], [0.0045, -6.4848, -8.3931], [0.0204, -8.6457, -6.8677], [0.0126, -8.6533, -4.3333], [2.1831, -8.6498, -8.3932], [2.1516, -4.3392, -2.7981], [2.1546, -6.5097, -1.2712], [2.1742, -6.4887, -9.9199], [4.3163, -6.5153, -2.798], [-6.5752, -12.9994, -2.7631], [4.3213, -4.3448, -6.8577], [4.313, -4.352, -4.323], [-4.3523, -15.1835, -2.7993], [-4.3555, -15.1879, -8.3936], [6.4795, -6.5206, -12.4653], [6.4876, -6.5123, -9.9309], [-2.1668, -17.3726, -8.3567], [6.5207, -12.9999, -13.9864], [-4.3313, -4.3276, -6.8655], [-4.3263, -4.3317, -4.3267], [-2.1663, -4.317, -8.3904], [8.6661, -10.8531, -8.3973], [-2.1669, -2.167, -1.2665], [-2.1665, -2.1666, -9.9263], [-0.0156, -2.1659, -2.8019], [-0.021, -2.1664, -8.3905], [-0.0011, -4.3268, -6.8652], [-0.0054, -4.3311, -4.3264], [2.1608, -4.3198, -8.3937], [-8.6816, -10.8285, 2.7978], [2.1496, -2.1678, -1.2817], [2.1246, -2.1669, -9.9293], [-6.5397, -12.9988, 2.7603], [0.0055, -19.5137, -8.394], [-0.0019, -0.0055, -6.8654], [-0.0061, -0.0006, -4.3266], [-8.6727, -10.8463, -2.798], [-2.1674, -15.1993, -5.6972], [0.0121, -17.3791, 0.0537], [2.2142, -15.1784, -5.651], [4.3343, -12.9996, -11.1816], [-6.5476, -10.8198, -5.6508], [-4.3624, -12.9988, 0.0972], [-2.1663, -10.7992, -5.6976], [0.0287, -12.9994, 0.0962], [2.2151, -10.8195, -5.6507], [4.3324, -8.6657, -11.1915], [6.5017, -10.8338, -5.5962], [8.666, -8.6667, -11.2014], [-8.6661, -8.6652, -0.0002], [-6.5001, -6.5003, -5.5959], [-4.3453, -8.6193, 0.0539], [-2.1661, -6.4991, -5.6047], [0.0117, -8.6198, 0.0542], [2.1674, -6.4999, -5.5956], [4.2853, -4.3463, -11.2464], [6.4882, -6.5464, -5.5417], [-4.3317, -4.3318, -0.0001], [-2.1666, -2.1663, -5.5955], [-0.002, -4.3322, -0.0001], [2.1658, -2.1662, -5.5859], [-0.0013, -0.0017, -0.0003], [-2.167, -12.9987, -2.8051]]}}, {"defect": "Ca on Al's site", "stoichiometric": {"effective formation energy, eV": {"r²SCAN": 3.47, "PBEsol": 3.57, "RPBE": 3.29}, "log10 of its share of the sites at 400 °C": {"r²SCAN": -23.6, "PBEsol": -22.5, "RPBE": -20.6}}, "0.2 at.% more Al": {"effective formation energy, eV": {"r²SCAN": 4.44, "PBEsol": 4.07, "RPBE": 3.92}, "log10 of its share of the sites at 400 °C": {"r²SCAN": -27.7, "PBEsol": -24.5, "RPBE": -23.3}}, "0.2 at.% more Ca": {"effective formation energy, eV": {"r²SCAN": 0.62, "PBEsol": 1.04, "RPBE": 0.5}, "log10 of its share of the sites at 400 °C": {"r²SCAN": -7.3, "PBEsol": -12.9, "RPBE": -7.6}}, "r²SCAN relaxation volume": 25.7, "in r²SCAN": {"parts": [{"part": "Ca on Al's site", "site's multiplicity and symmetry": "4, 4mm", "neighbours": {"Al": "4 at 2.88, 1 at 3.07"}}], "other atoms far off any site, with that distance": [["Ca", 0.68]]}}, {"defect": "Al interstitial", "stoichiometric": {"effective formation energy, eV": {"r²SCAN": 2.06, "PBEsol": 1.64, "RPBE": 1.72}, "log10 of its share of the sites at 400 °C": {"r²SCAN": -14.0, "PBEsol": -11.2, "RPBE": -11.7}}, "0.2 at.% more Al": {"effective formation energy, eV": {"r²SCAN": 1.87, "PBEsol": 1.54, "RPBE": 1.59}, "log10 of its share of the sites at 400 °C": {"r²SCAN": -13.2, "PBEsol": -10.8, "RPBE": -11.2}}, "0.2 at.% more Ca": {"effective formation energy, eV": {"r²SCAN": 2.63, "PBEsol": 2.15, "RPBE": 2.28}, "log10 of its share of the sites at 400 °C": {"r²SCAN": -17.2, "PBEsol": -13.1, "RPBE": -14.3}}, "r²SCAN relaxation volume": 23.1, "in r²SCAN": {"parts": [{"part": "Al interstitial", "neighbours": {"Al": "1 at 2.61, 4 at 2.65, 4 at 2.91", "Ca": "1 at 2.75"}}], "other atoms far off any site, with that distance": [["Ca", 0.99]]}, "structure": {"elements, in order": "Al101Ca25", "positions": [[-2.1668, -12.8381, -2.7054], [-2.1664, -15.1661, -1.3442], [-2.1675, -15.1662, -9.965], [0.1615, -15.1657, -2.7054], [0.1911, -15.1657, -8.5533], [-0.1406, -17.1919, -6.8451], [0.0172, -17.3496, -4.2659], [2.1025, -17.3169, -8.3573], [2.2074, -12.9824, -2.7811], [2.2864, -15.1661, -1.2649], [2.3169, -15.1658, -9.9493], [4.3833, -15.1657, -2.838], [4.3305, -10.8297, -8.3993], [4.3098, -12.9926, -6.8765], [4.3451, -12.9917, -4.3369], [6.4952, -13.0112, -8.3999], [-6.5021, -8.6696, -2.8033], [-6.512, -10.8202, -1.2539], [-6.4856, -10.8469, 1.2906], [-4.3501, -10.7917, -2.7814], [-4.3178, -10.8969, -8.3573], [-4.1918, -13.1404, -6.8455], [-4.3503, -12.9818, -4.2664], [-2.1658, -12.8071, -8.5539], [-2.1669, -8.6161, -2.8382], [-2.1665, -10.7131, -1.2652], [-2.1668, -10.6814, -9.9496], [0.0172, -10.7915, -2.7812], [-0.0157, -10.897, -8.3573], [-0.1406, -13.1399, -6.8447], [0.0173, -12.9816, -4.2657], [2.1024, -13.0146, -8.3571], [2.1683, -8.67, -2.8033], [2.1793, -10.8204, -1.2537], [2.1518, -10.8471, -9.9012], [4.3296, -10.8307, -2.8033], [4.2925, -6.5174, -8.3776], [4.3205, -8.6793, -6.8498], [4.3471, -8.6519, -4.3053], [6.4824, -8.7068, -8.3775], [6.5149, -8.6024, -13.9537], [6.4927, -10.8093, -12.4725], [6.4915, -10.8448, -9.9329], [8.6665, -10.8932, -13.9626], [-2.1669, -17.4938, -2.7056], [8.6662, -8.7865, -6.8616], [8.6659, -8.8183, -15.5462], [0.0174, -19.5397, -2.7813], [2.2072, -17.3497, -2.7812], [-8.6533, -8.679, 4.3421], [-8.6809, -8.6517, -4.3053], [-6.5029, -8.6682, 2.7927], [4.3929, -15.1661, -8.3669], [-6.5228, -6.5068, -1.2805], [-6.4876, -6.5071, 1.2591], [-4.3375, -6.4873, -2.8039], [-4.321, -6.5044, -8.3998], [-4.3399, -8.6897, -6.8764], [-4.3411, -8.6537, -4.3368], [-2.1664, -8.6057, -8.3668], [-2.1666, -4.3332, -2.8125], [-2.166, -6.4852, -1.2821], [-2.1667, -6.4816, -9.9365], [0.0052, -6.4873, -2.8041], [-0.0122, -6.5045, -8.4], [0.0071, -8.6898, -6.8765], [0.0073, -8.6538, -4.3369], [2.1701, -8.6684, -8.3993], [2.1062, -4.3333, -2.7708], [2.1906, -6.507, -1.2807], [2.1545, -6.5074, -9.9329], [4.3974, -6.4841, -2.762], [-6.5404, -12.982, -2.7816], [4.2134, -4.3334, -6.862], [4.1807, -4.333, -4.3547], [-4.4939, -15.1658, -2.7058], [-4.5274, -15.1655, -8.555], [6.6415, -6.3583, -12.4417], [6.4826, -6.5167, -9.8626], [-2.1655, -17.5261, -8.5549], [6.5117, -12.9947, -13.9959], [-4.3185, -4.3331, -6.8778], [-4.3155, -4.3328, -4.3405], [-2.1665, -4.333, -8.4083], [8.6659, -10.8832, -8.4346], [-2.1661, -2.1813, -1.2821], [-2.1667, -2.1844, -9.9365], [0.0052, -2.1784, -2.8042], [-0.0121, -2.1619, -8.4002], [-0.0144, -4.3331, -6.8781], [-0.018, -4.3328, -4.3407], [2.1164, -4.333, -8.4346], [-8.6643, -10.8293, 2.7925], [2.1907, -2.1596, -1.2808], [2.1545, -2.1587, -9.933], [-6.4354, -13.0147, 2.8338], [-0.0156, -19.4352, -8.3578], [0.0075, 0.0234, -6.8766], [0.0075, -0.0118, -4.337], [-8.6624, -10.8305, -2.8035], [-2.1694, -15.1675, -7.3531], [0.0191, -17.3521, -0.0337], [2.18, -15.1659, -5.5667], [4.3691, -12.9697, -11.1974], [-6.4787, -10.8533, -5.6113], [-4.3527, -12.9797, -0.0338], [-2.1665, -10.8191, -5.5666], [0.0189, -12.9801, -0.0331], [2.1459, -10.8535, -5.6113], [4.3541, -8.6455, -11.2073], [6.4696, -10.8692, -5.6018], [8.6663, -8.6801, -11.1625], [-8.6867, -8.6454, -0.0154], [-6.4636, -6.5292, -5.6014], [-4.3628, -8.6299, -0.0056], [-2.1666, -6.5074, -5.605], [0.0299, -8.6299, -0.0058], [2.1302, -6.5297, -5.6019], [4.3196, -4.3331, -11.1622], [6.4799, -6.5196, -5.6299], [-4.3409, -4.3331, -0.0093], [-2.1665, -2.1585, -5.6051], [0.0082, -4.3331, -0.0092], [2.1303, -2.1365, -5.602], [0.0301, -0.0364, -0.0061], [-2.1657, -15.1654, -4.6011]]}}, {"defect": "Ca interstitial", "stoichiometric": {"effective formation energy, eV": {"r²SCAN": 3.88, "PBEsol": 3.64, "RPBE": 3.69}, "log10 of its share of the sites at 400 °C": {"r²SCAN": -27.6, "PBEsol": -24.4, "RPBE": -24.8}}, "0.2 at.% more Al": {"effective formation energy, eV": {"r²SCAN": 4.66, "PBEsol": 4.05, "RPBE": 4.19}, "log10 of its share of the sites at 400 °C": {"r²SCAN": -30.9, "PBEsol": -25.9, "RPBE": -27.0}}, "0.2 at.% more Ca": {"effective formation energy, eV": {"r²SCAN": 1.6, "PBEsol": 1.62, "RPBE": 1.46}, "log10 of its share of the sites at 400 °C": {"r²SCAN": -14.6, "PBEsol": -16.7, "RPBE": -14.4}}, "r²SCAN relaxation volume": 33.7, "in r²SCAN": {"parts": [{"part": "Ca interstitial", "neighbours": {"Ca": "1 at 2.67", "Al": "4 at 2.86, 1 at 2.97, 4 at 3.06"}}], "dumbbell": "Ca and Ca share Ca's site, 2.67 Å apart along about ⟨001⟩.", "other atoms far off any site, with that distance": [["Ca", 1.33]]}, "structure": {"elements, in order": "Al100Ca26", "positions": [[-2.1591, -12.9914, -2.7982], [-2.1721, -15.1601, -1.2674], [-2.1731, -15.1603, -9.9247], [0.0005, -15.107, -2.7619], [-0.0006, -15.1071, -8.4301], [0.0005, -17.1869, -6.8461], [-0.0006, -17.1863, -4.3464], [2.1687, -17.3064, -8.3834], [2.1582, -12.9911, -2.7979], [2.1731, -15.1598, -1.2672], [2.172, -15.1604, -9.9245], [4.3341, -15.1665, -2.7979], [4.274, -10.8326, -8.3574], [4.3278, -13.0053, -6.8631], [4.3267, -13.0056, -4.3287], [6.4738, -13.0012, -8.4042], [-6.4738, -8.6643, -2.7875], [-6.3538, -10.8327, -1.2505], [-6.3538, -10.8329, 1.2492], [-4.274, -10.8329, -2.8343], [-4.2745, -10.8325, -8.3578], [-4.327, -13.0052, -6.8633], [-4.3279, -13.0054, -4.3289], [-2.1584, -12.9916, -8.394], [-2.1591, -8.6739, -2.798], [-2.1478, -10.8327, -1.268], [-2.1485, -10.833, -9.9242], [0.0004, -10.8328, -2.7979], [-0.0004, -10.8327, -8.3938], [0.0004, -12.9809, -6.8637], [-0.0005, -12.9808, -4.3282], [2.159, -12.9916, -8.3938], [2.1583, -8.674, -2.7978], [2.1485, -10.8326, -1.2676], [2.1478, -10.8328, -9.9238], [4.2746, -10.833, -2.834], [4.3332, -6.4991, -8.3937], [4.3278, -8.6601, -6.8629], [4.327, -8.6604, -4.3285], [6.4733, -8.6642, -8.4045], [6.4724, -8.6644, -13.9785], [6.3539, -10.8326, -12.441], [6.3539, -10.8328, -9.9413], [8.446, -10.8328, -13.8745], [-2.1688, -17.3056, -2.809], [8.6699, -8.6693, -6.8971], [8.6688, -8.6694, -15.4864], [0.0003, -19.2787, -2.9132], [2.1681, -17.3048, -2.8095], [-8.6684, -8.6686, 4.2935], [-8.6702, -8.67, -4.2957], [-6.4719, -8.6644, 2.7864], [4.3332, -15.1663, -8.3939], [-6.4928, -6.4932, -1.2696], [-6.4934, -6.4931, 1.269], [-4.3332, -6.4992, -2.798], [-4.334, -6.4989, -8.3938], [-4.3268, -8.6599, -6.8631], [-4.328, -8.6602, -4.3286], [-2.1583, -8.6744, -8.3939], [-2.1687, -4.3591, -2.8084], [-2.1721, -6.5051, -1.2673], [-2.1731, -6.5057, -9.9246], [0.0006, -6.5584, -2.7617], [-0.0005, -6.5585, -8.4299], [0.0004, -8.6846, -6.8636], [-0.0005, -8.6846, -4.328], [2.159, -8.6741, -8.3936], [2.168, -4.3598, -2.8088], [2.1731, -6.5053, -1.2671], [2.1721, -6.5055, -9.9244], [4.334, -6.4993, -2.7979], [-6.4734, -13.0013, -2.7873], [4.3401, -4.3396, -6.8652], [4.3391, -4.3398, -4.3266], [-4.3333, -15.1664, -2.798], [-4.334, -15.1663, -8.394], [6.4936, -6.493, -12.4611], [6.4927, -6.4931, -9.9225], [-2.168, -17.3057, -8.383], [6.4718, -13.001, -13.9783], [-4.3391, -4.3394, -6.865], [-4.3399, -4.3395, -4.3263], [-2.1679, -4.3607, -8.3824], [8.4469, -10.8327, -8.5084], [-2.1624, -2.1626, -1.3003], [-2.1644, -2.1642, -9.8895], [0.0003, -2.3858, -2.9127], [-0.0002, -2.3868, -8.2788], [0.0007, -4.4791, -6.8454], [-0.0005, -4.4786, -4.3457], [2.1688, -4.3599, -8.3828], [-8.446, -10.8326, 2.6825], [2.1638, -2.1632, -1.3014], [2.1629, -2.1635, -9.8907], [-6.4725, -13.0011, 2.7867], [-0.0002, -19.2795, -8.2793], [0.0001, 0.0, -6.8858], [0.0001, 0.0003, -4.3064], [-8.4468, -10.8328, -2.6836], [-2.1963, -15.1264, -5.5962], [-0.0001, -17.3489, -0.0003], [2.1962, -15.1265, -5.5962], [4.2937, -13.029, -11.1912], [-6.516, -10.8326, -5.5963], [-4.2937, -13.0292, -0.0003], [-2.1716, -10.8327, -5.5959], [0.0, -13.0043, 0.0], [2.1715, -10.8328, -5.5959], [4.2937, -8.6365, -11.1914], [6.5159, -10.8329, -5.5955], [8.6406, -8.6406, -11.1916], [-8.6405, -8.6406, -0.0001], [-6.5078, -6.5077, -5.5958], [-4.2937, -8.6365, -0.0005], [-2.1962, -6.539, -5.5955], [0.0, -8.6613, 0.0001], [2.1962, -6.5392, -5.5956], [4.3248, -4.3248, -11.1919], [6.5079, -6.5079, -5.5957], [-4.3248, -4.3248, -0.0001], [-2.1919, -2.192, -5.5959], [0.0, -4.3167, 0.0001], [2.1922, -2.1921, -5.5963], [0.0014, 0.0012, -1.3339], [-0.0014, -0.0011, 1.3335]]}}], "run_times": ["r²SCAN relaxation of the crystal, and its stresses in each functional, in our DFT code (5 atoms): 65 s on 16 vCPUs (AMD EPYC).", "r²SCAN relaxation in our DFT code, 11 runs (124 to 126 atoms): 7 to 13 s each on one H200.", "r²SCAN single point, with a search for lower electronic states, in our DFT code, 9 runs (124 to 126 atoms): 12 to 20 s each on one H200.", "PBEsol single point, with a search for lower electronic states, in our DFT code, 9 runs (124 to 126 atoms): 10 to 15 s each on one H200.", "RPBE single point, with a search for lower electronic states, in our DFT code, 9 runs (124 to 126 atoms): 11 s each on one H200.", "r²SCAN vibrations in our DFT code, 8 runs (124 to 126 atoms): 11 to 90 s each on one H200.", "search for forms on a learned potential, 6 runs (124 to 126 atoms): 30 to 149 s each on 16 vCPUs (AMD EPYC, Intel Xeon).", "r²SCAN single points on proposed structures in our DFT code, 6 runs (124 to 126 atoms): 7 to 14 s each on one H200."]}